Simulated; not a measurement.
{"series": "Clusters of 5 atoms on monolayer 1T-HfS₂", "what_changes": "the metal", "about": "These values are gathered from the members' own records, and the series may have further members that aren't given here. A pair of members is compared in the methods that have both. The methods disagree on it if two put it in opposite orders, each by more than any stated margin, and it's otherwise too close to tell if one is within that margin. Signs are counted likewise. A percentage is null where the mean size is within the margin. Agreement between methods doesn't show that they're right.", "quantities": [{"quantity": "binding per atom, against lone adatoms, in eV", "methods_and_checks": ["Slab DFT in our DFT code, on the lowest flat and heaped clusters that a search with learned potentials and DFT found. Each semilocal method relaxed those, and any hybrid's or VASP's values are single points. A positive binding is a gain. One that breaks or much stretches a bond of the slab counts as reacted, and is used only where no other was found, or where most clusters react. A cluster is heaped if an atom sits on top of others, or stands over 1.2 Å above one and clearly further from the slab, so an upright one counts. Any other is called flat, and can be tilted, puckered or even three-dimensional. Either may be a saddle. This method missed our own marks against measurements. In r²SCAN+rVV10, dimers' binding on metals had a median error of 47% (0.09 eV; always guessing the measured median gives 34%), too strong in 6 of 14, with the right sign in 10 of 11 changes over 0.1 eV. Lone atoms' binding, nearly all on metals, had a median error of 26% (0.53 eV; always guessing the measured median gives 15%), too strong in 21 of 26, with the right sign in 48 of 62 changes over 0.1 eV. Whether the flat cluster of six is the lower gave the observed wetting in 50 of 59 pairs, and wrongly said 'wets' in 9 and 'does not wet' in 0, while guessing that metals alone are wetted gets 50. No nitride, silica or passivated face was among these. The search can miss a form's lowest cluster, and the slab, its mesh or a sheet's cell can be too small. A search of twice the effort from another seed, on 25 random pairs whose surface mostly stays intact, ended over 0.1 eV lower for 8 of 129 structures and as much higher for 1 (by at most 1.2 eV, or 11% of that one's binding against free atoms). It found 6 forms that the first hadn't, and missed 3. With a denser mesh (and a metal one layer thicker) or a wider sheet, the binding per atom of 12 clusters of four against free atoms moved by at most 0.09 eV (2%). Heaped less flat moved by at most 0.11 eV (10% of its mean size), but for one case whose new search missed the lowest heap, by 2.0 eV."], "members": [{"member": "Ag", "note": "Its own record lists doubts.", "r²SCAN+rVV10": 0.46, "PBEsol": 0.29, "rev-vdW-DF2": 0.43}, {"member": "Al", "note": "Its own record lists doubts.", "r²SCAN+rVV10": 0.08, "PBEsol": -0.06, "rev-vdW-DF2": -0.13}, {"member": "Au", "note": "Its flat form's atoms differ in height by 1.1 Å, so that form isn't a level layer. Its own record lists doubts.", "r²SCAN+rVV10": 1.21, "PBEsol": 0.73, "rev-vdW-DF2": 1.08}, {"member": "Co", "note": "Its flat form's atoms differ in height by 1.3 Å, so that form isn't a level layer. A reacted structure lies 0.6 eV lower in r²SCAN+rVV10. Its own record lists doubts.", "r²SCAN+rVV10": -0.18, "PBEsol": -0.09, "rev-vdW-DF2": -0.06}, {"member": "Cu", "note": "Its flat form's atoms differ in height by 1.6 Å, so that form isn't a level layer. Its own record lists doubts.", "r²SCAN+rVV10": -0.21, "PBEsol": -0.37, "rev-vdW-DF2": -0.18}, {"member": "Fe", "note": "Its flat form's atoms differ in height by 1.8 Å, so that form isn't a level layer. Its own record lists doubts.", "r²SCAN+rVV10": -0.37, "PBEsol": -0.39}, {"member": "In", "note": "Its own record lists doubts.", "r²SCAN+rVV10": -0.2, "PBEsol": -0.2}, {"member": "Mg", "note": "Its flat form's atoms differ in height by 1.0 Å, so that form isn't a level layer. Its own record lists doubts.", "r²SCAN+rVV10": -0.08, "rev-vdW-DF2": -0.13}, {"member": "Mn", "note": "Its flat form's atoms differ in height by 1.8 Å, so that form isn't a level layer. Its own record lists doubts.", "r²SCAN+rVV10": -0.13}, {"member": "Mo", "note": "Its flat form's atoms differ in height by 1.7 Å, so that form isn't a level layer. A reacted structure lies 2.1 eV lower in r²SCAN+rVV10. Its own record lists doubts.", "r²SCAN+rVV10": 0.4, "PBEsol": 0.29, "rev-vdW-DF2": 0.4}, {"member": "Nb", "note": "Its own record lists doubts.", "r²SCAN+rVV10": 0.36, "PBEsol": 0.26, "rev-vdW-DF2": 0.34}, {"member": "Ni", "note": "Its own record lists doubts.", "r²SCAN+rVV10": -0.37, "PBEsol": -0.41, "rev-vdW-DF2": -0.36}, {"member": "Pd", "note": "Its own record lists doubts.", "r²SCAN+rVV10": -0.22}, {"member": "Re", "note": "Its flat form's atoms differ in height by 1.1 Å, so that form isn't a level layer. A reacted structure lies 3.0 eV lower in r²SCAN+rVV10. Its own record lists doubts.", "r²SCAN+rVV10": 0.89, "PBEsol": 0.66, "rev-vdW-DF2": 0.79}, {"member": "Ru", "note": "A reacted structure lies 1.6 eV lower in r²SCAN+rVV10. Its own record lists doubts.", "r²SCAN+rVV10": 0.08, "PBEsol": 0.34, "rev-vdW-DF2": 0.34}, {"member": "Sb", "note": "In PBEsol its lone adatom is another, from a wider search.", "r²SCAN+rVV10": 1.85, "PBEsol": 1.66, "rev-vdW-DF2": 1.75}, {"member": "Sn", "note": "Its own record lists doubts.", "r²SCAN+rVV10": 0.64, "PBEsol": 0.2, "rev-vdW-DF2": 0.35}, {"member": "Ta", "note": "Its own record lists doubts.", "r²SCAN+rVV10": 0.66, "rev-vdW-DF2": 0.6}, {"member": "Ti", "r²SCAN+rVV10": -0.2, "PBEsol": -0.15, "rev-vdW-DF2": -0.15}, {"member": "W", "note": "Its flat form's atoms differ in height by 1.6 Å, so that form isn't a level layer. A reacted structure lies 2.0 eV lower in r²SCAN+rVV10. Its own record lists doubts.", "r²SCAN+rVV10": 0.76, "PBEsol": 0.59, "rev-vdW-DF2": 0.7}, {"member": "Zn", "note": "Its own record lists doubts.", "r²SCAN+rVV10": 0.6, "PBEsol": 0.57, "rev-vdW-DF2": 0.34}]}, {"quantity": "energy per atom over the bulk metal, in eV", "methods_and_checks": ["Slab DFT in our DFT code, on the lowest flat and heaped clusters that a search with learned potentials and DFT found. Each semilocal method relaxed those, and any hybrid's or VASP's values are single points. A positive binding is a gain. One that breaks or much stretches a bond of the slab counts as reacted, and is used only where no other was found, or where most clusters react. A cluster is heaped if an atom sits on top of others, or stands over 1.2 Å above one and clearly further from the slab, so an upright one counts. Any other is called flat, and can be tilted, puckered or even three-dimensional. Either may be a saddle. This method missed our own marks against measurements. In r²SCAN+rVV10, dimers' binding on metals had a median error of 47% (0.09 eV; always guessing the measured median gives 34%), too strong in 6 of 14, with the right sign in 10 of 11 changes over 0.1 eV. Lone atoms' binding, nearly all on metals, had a median error of 26% (0.53 eV; always guessing the measured median gives 15%), too strong in 21 of 26, with the right sign in 48 of 62 changes over 0.1 eV. Whether the flat cluster of six is the lower gave the observed wetting in 50 of 59 pairs, and wrongly said 'wets' in 9 and 'does not wet' in 0, while guessing that metals alone are wetted gets 50. No nitride, silica or passivated face was among these. The search can miss a form's lowest cluster, and the slab, its mesh or a sheet's cell can be too small. A search of twice the effort from another seed, on 25 random pairs whose surface mostly stays intact, ended over 0.1 eV lower for 8 of 129 structures and as much higher for 1 (by at most 1.2 eV, or 11% of that one's binding against free atoms). It found 6 forms that the first hadn't, and missed 3. With a denser mesh (and a metal one layer thicker) or a wider sheet, the binding per atom of 12 clusters of four against free atoms moved by at most 0.09 eV (2%). Heaped less flat moved by at most 0.11 eV (10% of its mean size), but for one case whose new search missed the lowest heap, by 2.0 eV."], "members": [{"member": "Ag", "note": "Its own record lists doubts.", "r²SCAN+rVV10": 1.23, "PBEsol": 1.1, "rev-vdW-DF2": 1.02}, {"member": "Al", "note": "Its own record lists doubts.", "r²SCAN+rVV10": 1.28, "PBEsol": 1.02, "rev-vdW-DF2": 0.94}, {"member": "Au", "note": "Its flat form's atoms differ in height by 1.1 Å, so that form isn't a level layer. Its own record lists doubts.", "r²SCAN+rVV10": 1.37, "PBEsol": 1.21, "rev-vdW-DF2": 1.13}, {"member": "Co", "note": "Its flat form's atoms differ in height by 1.3 Å, so that form isn't a level layer. A reacted structure lies 0.6 eV lower in r²SCAN+rVV10. Its own record lists doubts.", "r²SCAN+rVV10": 1.53, "PBEsol": 1.06, "rev-vdW-DF2": 1.24}, {"member": "Cu", "note": "Its flat form's atoms differ in height by 1.6 Å, so that form isn't a level layer. Its own record lists doubts.", "r²SCAN+rVV10": 1.42, "PBEsol": 1.16, "rev-vdW-DF2": 1.2}, {"member": "Fe", "note": "Its flat form's atoms differ in height by 1.8 Å, so that form isn't a level layer. Its own record lists doubts.", "r²SCAN+rVV10": 1.64, "PBEsol": 1.37, "rev-vdW-DF2": 1.47}, {"member": "Mg", "note": "Its flat form's atoms differ in height by 1.0 Å, so that form isn't a level layer. Its own record lists doubts.", "r²SCAN+rVV10": 0.37, "PBEsol": 0.19, "rev-vdW-DF2": 0.16}, {"member": "Mo", "note": "Its flat form's atoms differ in height by 1.7 Å, so that form isn't a level layer. A reacted structure lies 2.1 eV lower in r²SCAN+rVV10. Its own record lists doubts.", "r²SCAN+rVV10": 2.51, "PBEsol": 2.19, "rev-vdW-DF2": 2.27}, {"member": "Nb", "note": "Its own record lists doubts.", "r²SCAN+rVV10": 1.94, "PBEsol": 1.66, "rev-vdW-DF2": 1.78}, {"member": "Ni", "note": "Its own record lists doubts.", "r²SCAN+rVV10": 1.0, "PBEsol": 0.62, "rev-vdW-DF2": 0.79}, {"member": "Pd", "note": "Its own record lists doubts.", "r²SCAN+rVV10": 0.99, "PBEsol": 0.72, "rev-vdW-DF2": 0.85}, {"member": "Re", "note": "Its flat form's atoms differ in height by 1.1 Å, so that form isn't a level layer. A reacted structure lies 3.0 eV lower in r²SCAN+rVV10. Its own record lists doubts.", "r²SCAN+rVV10": 3.22, "PBEsol": 2.96, "rev-vdW-DF2": 3.01}, {"member": "Ru", "note": "A reacted structure lies 1.6 eV lower in r²SCAN+rVV10. Its own record lists doubts.", "r²SCAN+rVV10": 2.05, "PBEsol": 1.74, "rev-vdW-DF2": 1.91}, {"member": "Ta", "note": "Its own record lists doubts.", "r²SCAN+rVV10": 2.46, "rev-vdW-DF2": 2.19}, {"member": "Ti", "r²SCAN+rVV10": 0.93, "PBEsol": 0.64, "rev-vdW-DF2": 0.85}, {"member": "W", "note": "Its flat form's atoms differ in height by 1.6 Å, so that form isn't a level layer. A reacted structure lies 2.0 eV lower in r²SCAN+rVV10. Its own record lists doubts.", "r²SCAN+rVV10": 3.26, "PBEsol": 2.88, "rev-vdW-DF2": 2.92}, {"member": "Zn", "note": "Its own record lists doubts.", "r²SCAN+rVV10": 0.9, "PBEsol": 0.78, "rev-vdW-DF2": 0.6}], "agreement": {"margin": 0.04, "all methods": {"on_each_member's_sign": {"agree": 17, "disagree": 0}, "on_each_pair's_order": {"agree": 123, "disagree": 8, "too_close_to_tell": 5}}, "rev-vdW-DF2 against r²SCAN+rVV10": {"on_each_member's_sign": {"agree": 17, "disagree": 0}, "on_each_pair's_order": {"agree": 129, "disagree": 2, "too_close_to_tell": 5}, "mean_difference": -0.222, "mean_absolute_difference_as_percent_of_the_mean_size": 13.4, "mean_absolute_difference_in_changes_between_members_as_percent_of_their_mean_size": 8.9}, "PBEsol against r²SCAN+rVV10": {"on_each_member's_sign": {"agree": 16, "disagree": 0}, "on_each_pair's_order": {"agree": 108, "disagree": 6, "too_close_to_tell": 6}, "mean_difference": -0.271, "mean_absolute_difference_as_percent_of_the_mean_size": 16.9, "mean_absolute_difference_in_changes_between_members_as_percent_of_their_mean_size": 11.6}}}, {"quantity": "heaped less flat, for the whole cluster (positive if flat is lower), in eV", "methods_and_checks": ["Slab DFT in our DFT code, on the lowest flat and heaped clusters that a search with learned potentials and DFT found. Each semilocal method relaxed those, and any hybrid's or VASP's values are single points. A positive binding is a gain. One that breaks or much stretches a bond of the slab counts as reacted, and is used only where no other was found, or where most clusters react. A cluster is heaped if an atom sits on top of others, or stands over 1.2 Å above one and clearly further from the slab, so an upright one counts. Any other is called flat, and can be tilted, puckered or even three-dimensional. Either may be a saddle. This method missed our own marks against measurements. In r²SCAN+rVV10, dimers' binding on metals had a median error of 47% (0.09 eV; always guessing the measured median gives 34%), too strong in 6 of 14, with the right sign in 10 of 11 changes over 0.1 eV. Lone atoms' binding, nearly all on metals, had a median error of 26% (0.53 eV; always guessing the measured median gives 15%), too strong in 21 of 26, with the right sign in 48 of 62 changes over 0.1 eV. Whether the flat cluster of six is the lower gave the observed wetting in 50 of 59 pairs, and wrongly said 'wets' in 9 and 'does not wet' in 0, while guessing that metals alone are wetted gets 50. No nitride, silica or passivated face was among these. The search can miss a form's lowest cluster, and the slab, its mesh or a sheet's cell can be too small. A search of twice the effort from another seed, on 25 random pairs whose surface mostly stays intact, ended over 0.1 eV lower for 8 of 129 structures and as much higher for 1 (by at most 1.2 eV, or 11% of that one's binding against free atoms). It found 6 forms that the first hadn't, and missed 3. With a denser mesh (and a metal one layer thicker) or a wider sheet, the binding per atom of 12 clusters of four against free atoms moved by at most 0.09 eV (2%). Heaped less flat moved by at most 0.11 eV (10% of its mean size), but for one case whose new search missed the lowest heap, by 2.0 eV."], "members": [{"member": "Al", "note": "Its own record lists doubts.", "r²SCAN+rVV10": -0.02, "PBEsol": -0.13, "rev-vdW-DF2": 0.13}, {"member": "Au", "note": "Its flat form's atoms differ in height by 1.1 Å, so that form isn't a level layer. Its own record lists doubts.", "r²SCAN+rVV10": -0.56, "PBEsol": -0.56, "rev-vdW-DF2": -0.58}, {"member": "Co", "note": "Its flat form's atoms differ in height by 1.3 Å, so that form isn't a level layer. A reacted structure lies 0.6 eV lower in r²SCAN+rVV10. Its own record lists doubts.", "r²SCAN+rVV10": 0.4, "PBEsol": 1.73, "rev-vdW-DF2": 1.32}, {"member": "Cu", "note": "Its flat form's atoms differ in height by 1.6 Å, so that form isn't a level layer. Its own record lists doubts.", "r²SCAN+rVV10": -0.2, "PBEsol": -0.37, "rev-vdW-DF2": -0.29}, {"member": "Fe", "note": "Its flat form's atoms differ in height by 1.8 Å, so that form isn't a level layer. Its own record lists doubts.", "r²SCAN+rVV10": 0.45}, {"member": "In", "note": "Its own record lists doubts.", "r²SCAN+rVV10": 0.54, "PBEsol": 0.63, "rev-vdW-DF2": 0.79}, {"member": "Mg", "note": "Its flat form's atoms differ in height by 1.0 Å, so that form isn't a level layer. Its own record lists doubts.", "r²SCAN+rVV10": -0.43, "PBEsol": -0.37, "rev-vdW-DF2": -0.27}, {"member": "Mn", "note": "Its flat form's atoms differ in height by 1.8 Å, so that form isn't a level layer. Its own record lists doubts.", "r²SCAN+rVV10": -0.28, "PBEsol": -0.11}, {"member": "Mo", "note": "Its flat form's atoms differ in height by 1.7 Å, so that form isn't a level layer. A reacted structure lies 2.1 eV lower in r²SCAN+rVV10. Its own record lists doubts.", "r²SCAN+rVV10": -0.07, "PBEsol": 0.14, "rev-vdW-DF2": -0.2}, {"member": "Nb", "note": "Its own record lists doubts.", "r²SCAN+rVV10": -0.74, "PBEsol": -0.49, "rev-vdW-DF2": -0.72}, {"member": "Ni", "note": "Its own record lists doubts.", "r²SCAN+rVV10": 1.81, "PBEsol": 2.48, "rev-vdW-DF2": 1.93}, {"member": "Pd", "note": "Its own record lists doubts.", "r²SCAN+rVV10": 1.19, "PBEsol": 1.44, "rev-vdW-DF2": 1.13}, {"member": "Ru", "note": "A reacted structure lies 1.6 eV lower in r²SCAN+rVV10. Its own record lists doubts.", "r²SCAN+rVV10": 1.4, "PBEsol": 2.06, "rev-vdW-DF2": 1.63}, {"member": "Sb", "note": "In PBEsol its lone adatom is another, from a wider search.", "r²SCAN+rVV10": -1.3, "PBEsol": -1.56, "rev-vdW-DF2": -1.32}, {"member": "Sn", "note": "Its own record lists doubts.", "r²SCAN+rVV10": -0.14, "PBEsol": 0.24, "rev-vdW-DF2": 0.15}, {"member": "Ta", "note": "Its own record lists doubts.", "r²SCAN+rVV10": -1.04, "rev-vdW-DF2": -1.01}, {"member": "Ti", "r²SCAN+rVV10": 0.19, "PBEsol": 0.54, "rev-vdW-DF2": 0.1}, {"member": "W", "note": "Its flat form's atoms differ in height by 1.6 Å, so that form isn't a level layer. A reacted structure lies 2.0 eV lower in r²SCAN+rVV10. Its own record lists doubts.", "r²SCAN+rVV10": -1.86, "PBEsol": -2.35, "rev-vdW-DF2": -2.03}, {"member": "Zn", "note": "Its own record lists doubts.", "r²SCAN+rVV10": 0.3, "PBEsol": 0.26, "rev-vdW-DF2": 0.38}], "agreement": {"margin": 0.05, "all methods": {"on_each_member's_sign": {"agree": 15, "disagree": 3}, "on_each_pair's_order": {"agree": 139, "disagree": 8, "too_close_to_tell": 5}}, "PBEsol against r²SCAN+rVV10": {"on_each_member's_sign": {"agree": 14, "disagree": 2, "too_close_to_tell": 1}, "on_each_pair's_order": {"agree": 125, "disagree": 7, "too_close_to_tell": 4}, "mean_difference": 0.197, "mean_absolute_difference_as_percent_of_the_mean_size": 48.0, "mean_absolute_difference_in_changes_between_members_as_percent_of_their_mean_size": 43.9}, "rev-vdW-DF2 against r²SCAN+rVV10": {"on_each_member's_sign": {"agree": 15, "disagree": 1, "too_close_to_tell": 1}, "on_each_pair's_order": {"agree": 128, "disagree": 3, "too_close_to_tell": 5}, "mean_difference": 0.0982, "mean_absolute_difference_as_percent_of_the_mean_size": 23.2, "mean_absolute_difference_in_changes_between_members_as_percent_of_their_mean_size": 22.7}}}]}